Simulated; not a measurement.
{"material": "R-3m Ba₂NF(10-14) on Pm-3m PbTiO₃(100)", "family": "junctions of semiconductors and insulators", "design": {"substrate": "PbTiO3 Pm-3m", "film": "Ba2NF", "fit": 1}, "method": "One abrupt interface between two stoichiometric slabs in vacuum, at 0 K, with the film strained to the substrate. Indices are on the axes of each space group's standard setting. Each crystal was relaxed beforehand in r²SCAN+rVV10 in VASP. The learned potential PET-MAD ranked its faces and endings, and with D3 chose the arrangement, and but for magnetic metals and some other magnets set the film's thinning and inner displacements and each slab's far face, which DFT holds as they are. r²SCAN+rVV10 in our DFT code (PAW, 480 eV, dipole correction) relaxed up to 6 Å on each side of the interface, and the same atoms of each slab alone, for up to three pairs of endings. The values are those of the pair with the highest work of separation less the cost of its two cuts, which is the potential's less what the bare slabs gain in DFT. Band edges are those of the unstrained bulk crystals in HSE06, plus any spin–orbit shift from r²SCAN in VASP, lined up by the atoms' potentials in each slab's middle, and followed to the interface along any field there.", "check_against_measurements": {"summary": "The valence offsets were compared with published measurements on 103 pairs, whatever face was measured, and the conduction offsets on 40, many of them derived from measured gaps. They were 0.91 and 0.93 eV off (root mean square). Half of the valence offsets were within 0.38 eV, but 19 missed by over 1 eV, and the worst by 3.9 eV. Sorted afterwards, those with a face that is said to be made neutral by a partly filled plane, or with a warning of a field, did no better than predicting no change, and those with a gap of over 6 eV were about 1.2 eV off. The work and the dipole are unchecked. About a fifth of the library was added after this comparison: most of its magnets, ordered alloys and semimetals, every crystal of over 24 atoms, and those with Pr, Nd or a noble gas.", "properties": {"valence offset": {"bar": "missed, with a mean error in a change of 0.92 eV, against a bar of 0.35 and 1.76 for predicting no change", "least_change_taken_as_resolved": "0.95 eV"}, "conduction offset": {"bar": "missed, with a mean error in a change of 0.70 eV, against a bar of 0.35 and 1.42 for predicting no change", "least_change_taken_as_resolved": "0.95 eV"}}}, "known_limit": "Our DFT code often warns that a k-mesh, which is shifted off Γ, lacks the crystal's symmetry. For 107 bulk crystals with that warning, the HSE06 gaps were within 0.1 eV of VASP's. Its effect on the slabs is untested.", "warnings": ["Nothing tests how far the two crystals would react in time, or whether this interface could be grown. Other faces, endings or oxygen contents can give very different values."], "caution": "Some of these results are doubtful; see the notes after them.", "substrate": {"formula": "PbTiO3", "space_group": "Pm-3m", "lattice_lengths_A": [3.93, 3.93, 3.93], "face": "(100)", "cells_in_the_ending": 1, "outer_planes_before_relaxing": "TiO₂, PbO at 2.0 Å", "on_the_relaxed_bare_face": "each element's outermost atom lies at a depth of 0.0 Å for O, 0.2 Å for Ti and 1.7 Å for Pb", "hse06_gap_eV": 2.71, "r2scan_rvv10_gap_without_spin_orbit_coupling_eV": 1.91, "spin_orbit_coupling_included": true, "bare_ionisation_energy_eV": 6.47, "bare_electron_affinity_eV": 3.76}, "film": {"formula": "Ba2NF", "space_group": "R-3m", "lattice_lengths_A": [3.977, 3.977, 19.709], "face": "(10-14)", "cells_in_the_ending": 1, "outer_planes_before_relaxing": "Ba₂NF, Ba₂NF at 2.9 Å", "on_the_relaxed_bare_face": "each element's outermost atom lies at a depth of 0.0 Å for Ba, 0.2 Å for F and 0.4 Å for N", "note": "The lattice lengths are the unstrained crystal's, and the bare levels the strained film's.", "hse06_gap_eV": 1.84, "r2scan_rvv10_gap_without_spin_orbit_coupling_eV": 1.1, "spin_orbit_coupling_included": true, "bare_ionisation_energy_eV": 2.82, "bare_electron_affinity_eV": 0.98}, "fit": "1 cell of Ba₂NF(10-14) on 2 of PbTiO₃(100), with [1-210] along [010], in 30.9 Å² and 82 atoms; the film is strained by −1.2% and −1.9% in the plane and +1.0% along its normal", "values": {"valence_offset_eV": 1.28, "conduction_offset_eV": 0.41, "work_of_separation_J_per_m2": 3.07, "shortest_distance_across_A": 1.81, "interface_dipole_eV": -2.36, "alignment": "staggered (type II), with the lower conduction edge in PbTiO₃ and the higher valence edge in Ba₂NF"}, "standard_errors": {}, "definitions": {"valence_offset_eV": "The film's valence edge less the substrate's.", "conduction_offset_eV": "The film's conduction edge less the substrate's.", "work_of_separation_J_per_m2": "The energy to part the interface into two relaxed slabs, with the film still strained.", "shortest_distance_across_A": "The shortest distance between an atom of the substrate and one of the film.", "interface_dipole_eV": "How far joining raises the film's levels against the substrate's, from where a common vacuum level puts them."}, "search": ["the learned potential PET-MAD, with D3's dispersion, relaxed 32 placings of 2 pairs of endings, and has a work of separation of 3.12 J/m² for this one", "PbTiO₃ ends, before relaxing and in one cell of its face, in TiO₂, PbO at 2.0 Å", "Ba₂NF ends, before relaxing and in one cell of its face, in Ba₂NF, Ba₂NF at 2.9 Å"], "other_endings": [], "bonding": "shortest distance across 1.81 Å (N–Ti, the film's atom first); contacts within 1.17 times their covalent radii and 0.7 Å of both atoms' shortest: N–Ti 3.2 per nm² at 1.81 Å, Ba–O 25.9 per nm² at 2.68–2.88 Å", "structure": {"cell_A": [[3.93, 0.0, 0.0], [0.0, 7.859, 0.0], [0.0, 0.0, 53.76]], "symbols": "Pb O Ti O O Pb O Ti O O Pb O Ti O O Pb O Ti O O Pb O Ti O O Pb O Ti O O Pb O Ti O O Pb O Ti O O Pb O Ti O O Pb O Ti O O Ba N F Ba Ba N F Ba Ba N F Ba Ba N F Ba Ba N F Ba Ba N F Ba Ba N F Ba Ba N F Ba", "substrate_atoms": 50, "positions_from_the_learned_potential_A": [[0.44, 0.05, 6.9], [1.83, 1.96, 6.88], [2.09, 1.99, 8.76], [3.89, 1.93, 8.8], [1.84, 7.85, 8.77], [0.21, 0.03, 10.81], [1.88, 1.95, 10.78], [1.96, 1.96, 12.74], [0.0, 1.96, 12.74], [1.96, 0.0, 12.74], [0.0, 0.0, 14.71], [1.96, 1.96, 14.71], [1.96, 1.96, 16.67], [0.0, 1.96, 16.67], [1.96, 0.0, 16.67], [0.0, 0.0, 18.63], [1.96, 1.96, 18.63], [1.88, 1.99, 20.55], [0.05, 1.95, 20.58], [2.05, 7.85, 20.61], [3.72, 7.71, 22.58], [2.03, 1.95, 22.59], [1.91, 1.97, 24.37], [0.05, 1.98, 24.74], [2.02, 0.07, 24.7], [0.44, 3.98, 6.9], [1.83, 5.89, 6.88], [2.09, 5.92, 8.76], [3.89, 5.86, 8.8], [1.84, 3.92, 8.77], [0.21, 3.96, 10.81], [1.88, 5.88, 10.78], [1.96, 5.89, 12.74], [0.0, 5.89, 12.74], [1.96, 3.93, 12.74], [0.0, 3.93, 14.71], [1.96, 5.89, 14.71], [1.96, 5.89, 16.67], [0.0, 5.89, 16.67], [1.96, 3.93, 16.67], [0.0, 3.93, 18.63], [1.96, 5.89, 18.63], [1.9, 5.9, 20.59], [0.04, 5.89, 20.61], [2.03, 3.92, 20.6], [3.76, 4.16, 22.65], [2.07, 5.88, 22.54], [1.97, 5.92, 24.87], [0.02, 5.87, 24.59], [2.02, 3.87, 24.68], [1.97, 5.38, 46.88], [0.01, 3.71, 46.49], [0.02, 7.51, 46.68], [1.97, 1.79, 46.63], [0.0, 3.55, 43.94], [1.98, 1.66, 43.97], [1.97, 5.64, 44.04], [0.01, 7.71, 43.84], [1.97, 1.61, 41.06], [0.01, 7.68, 41.04], [0.01, 3.74, 41.03], [1.98, 5.87, 40.99], [0.01, 7.54, 38.2], [1.98, 5.74, 38.19], [1.98, 1.81, 38.18], [0.01, 3.93, 38.14], [1.97, 5.6, 35.35], [0.01, 3.81, 35.34], [0.01, 7.73, 35.33], [1.98, 2.0, 35.29], [0.01, 3.67, 32.5], [1.98, 1.87, 32.49], [1.98, 5.8, 32.48], [0.01, 0.06, 32.44], [1.98, 1.78, 29.72], [0.01, 7.81, 29.71], [0.01, 3.91, 29.52], [1.98, 6.02, 29.51], [0.02, 0.03, 26.63], [1.98, 5.88, 26.68], [1.98, 2.0, 26.99], [0.01, 3.92, 26.59]], "relaxed_positions_A": [[0.44, 0.05, 6.9], [1.83, 1.96, 6.88], [2.09, 1.99, 8.76], [3.89, 1.93, 8.8], [1.84, 7.85, 8.77], [0.21, 0.03, 10.81], [1.88, 1.95, 10.78], [1.96, 1.96, 12.74], [0.0, 1.96, 12.74], [1.96, 0.0, 12.74], [0.0, 0.0, 14.71], [1.96, 1.96, 14.71], [1.96, 1.96, 16.67], [0.0, 1.96, 16.67], [1.96, 0.0, 16.67], [0.0, 0.0, 18.63], [1.96, 1.96, 18.63], [1.88, 1.99, 20.57], [0.04, 1.95, 20.58], [2.03, 7.86, 20.61], [3.74, 7.7, 22.61], [2.02, 1.94, 22.6], [1.91, 1.96, 24.38], [0.04, 1.97, 24.74], [2.02, 0.06, 24.69], [0.44, 3.98, 6.9], [1.83, 5.89, 6.88], [2.09, 5.92, 8.76], [3.89, 5.86, 8.8], [1.84, 3.92, 8.77], [0.21, 3.96, 10.81], [1.88, 5.88, 10.78], [1.96, 5.89, 12.74], [0.0, 5.89, 12.74], [1.96, 3.93, 12.74], [0.0, 3.93, 14.71], [1.96, 5.89, 14.71], [1.96, 5.89, 16.67], [0.0, 5.89, 16.67], [1.96, 3.93, 16.67], [0.0, 3.93, 18.63], [1.96, 5.89, 18.63], [1.9, 5.91, 20.61], [0.03, 5.89, 20.61], [2.02, 3.91, 20.6], [3.77, 4.15, 22.64], [2.05, 5.89, 22.54], [1.97, 5.91, 24.89], [0.02, 5.88, 24.58], [2.02, 3.87, 24.67], [1.96, 5.43, 46.86], [0.01, 3.76, 46.48], [0.01, 7.56, 46.66], [1.97, 1.84, 46.62], [0.0, 3.6, 43.92], [1.97, 1.71, 43.95], [1.97, 5.69, 44.03], [0.01, 7.76, 43.83], [1.97, 1.66, 41.04], [0.01, 7.73, 41.03], [0.01, 3.79, 41.02], [1.97, 5.92, 40.98], [0.01, 7.59, 38.19], [1.98, 5.79, 38.18], [1.97, 1.86, 38.17], [0.01, 3.98, 38.13], [1.97, 5.65, 35.34], [0.01, 3.86, 35.32], [0.01, 7.78, 35.32], [1.97, 2.05, 35.28], [0.01, 3.72, 32.49], [1.98, 1.92, 32.47], [1.97, 5.85, 32.46], [0.01, 0.11, 32.42], [1.97, 1.81, 29.7], [0.01, 7.81, 29.68], [0.01, 3.9, 29.48], [1.97, 6.01, 29.52], [0.01, 0.03, 26.65], [1.98, 5.88, 26.7], [1.98, 2.0, 26.97], [0.01, 3.91, 26.59]], "largest_force_eV_per_A": 0.024}, "notes_on_the_results": {"warnings": ["The slab of Ba₂NF carries a field, by which its levels are put 0.30 eV lower at the interface than in its middle. The values are less sure for that."]}, "run_times": ["structure search with the learned potential PET-MAD and D3 (82 atoms): 252 s on 16 vCPUs (AMD EPYC).", "r²SCAN+rVV10 potentials and edges of a bulk crystal in our DFT code, 2 runs (4 to 5 atoms): 5 to 7 s each on 16 vCPUs (AMD EPYC).", "HSE06 band edges of a bulk crystal in our DFT code, 2 runs (4 to 5 atoms): 5 s each on 16 vCPUs (AMD EPYC).", "r²SCAN+rVV10 relaxation of a slab in our DFT code, 2 runs (50 to 82 atoms): 32 to 155 s each on 16 vCPUs (AMD EPYC).", "r²SCAN+rVV10 single point of a slab in our DFT code, 2 runs (50 to 82 atoms): 24 to 172 s each on 16 vCPUs (AMD EPYC).", "r²SCAN+rVV10 relaxation of a slab in our DFT code (32 atoms): 108 s on 16 vCPUs (Intel Xeon).", "r²SCAN+rVV10 single point of a slab in our DFT code (32 atoms): 62 s on 16 vCPUs (Intel Xeon)."]}